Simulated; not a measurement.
{"step": "Hf(NH)Br3* → Hf(NH)Br2* + Br*", "face": "HfN(100)", "method": "r²SCAN+rVV10 single points in two plane-wave PAW programs, our DFT code and VASP 6.6.1 (at 600 eV, mostly on its GW or hard potentials, with real-space projectors and from a rough start in RPBE), on a saddle and the minima on its two sides, as rev-vdW-DF2 made them from a learned potential's path. They share the slab of 80 atoms, the k-mesh and the smearing. Both values are without spin, so that they can be compared. rev-vdW-DF2 found no moment at the saddle, though r²SCAN may have a lower, magnetic state. The minima needn't be the lowest states of the reactants and products, and a star marks what is adsorbed. This tests the programs, and says nothing of the functional's own error.", "bonded": {"before": "Hf to 4 Hf and 1 N; Br to 1 Hf (×3); N to 1 Hf", "top": "Hf to 4 Hf and 1 N; Br to 1 Hf (×3); N to 1 Hf", "after": "Hf to 4 Hf and 1 N; Br to 1 Hf (×3); N to 1 Hf"}, "top_above_the_minimum_before_it_eV": {"our DFT code": 0.754, "VASP": 0.765, "difference": "0.011 eV, 1.4% of their mean size"}, "top_above_the_minimum_after_it_eV": {"our DFT code": 0.071, "VASP": 0.072, "difference": "0.001 eV, of values near zero"}, "run_times": ["r²SCAN+rVV10 single point on a slab in our DFT code, with a search for lower electronic states, 3 runs (86 atoms): 202 to 549 s each on 16 vCPUs (AMD EPYC, Intel Xeon)."]}